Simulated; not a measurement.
{"material": "amorphous La₅₅Si₄₅ oxynitride with 29% N", "family": "silicate, aluminate and oxynitride glasses", "design": {"Al": 0, "Mg": 0, "Sr": 0, "La": 55, "Y": 0, "Sc": 0, "Ta": 0, "Ti": 0, "nitrogen": 29}, "nominal_atomic_percent": {"La": 21.94, "Si": 17.95, "O": 42.67, "N": 17.43}, "method": "One small cell of this glass, which a learned potential quenched from the melt. r²SCAN in the DFT code relaxed the atoms without spin, in a cell whose volume the potential had set, and HSE06 was run on the result. A gap lies between a cell's highest filled and lowest empty levels at Γ, so tail and defect states count. The formation energy is from the elements' crystals and O₂ and N₂ molecules, with no correction. The quench is many orders of magnitude faster than any real melt's, and the glass has no hydrogen or pores, so a deposited film may be denser or lighter. This composition may crystallise, unmix or lose nitrogen when it is really melted.", "check_against_measurements": "None of these values has been checked against measurements.", "atoms_in_the_cell": {"La": 18, "N": 14, "O": 34, "Si": 14}, "shows_crystalline_order": false, "formation_energy_ev_per_atom": -2.785, "r2scan_gap_ev": 2.845, "hse06_gap_ev": 3.714, "relaxation": {"converged": true, "steps": 13, "energy_change_ev": -0.196, "largest_force_left_ev_per_angstrom": 0.064}, "structure_from_the_learned_potential": {"cubic_cell_side_angstrom": 10.605, "positions_angstrom": {"La": [[0.477, 3.405, 8.49], [7.353, 5.477, 8.164], [10.352, 6.437, 10.116], [0.291, 4.18, 2.178], [1.796, 8.595, 4.523], [4.937, 2.075, 7.071], [4.263, 7.703, 10.261], [5.162, 2.935, 3.241], [3.66, 3.965, 0.062], [7.717, 3.101, 0.245], [7.834, 10.592, 5.133], [2.03, 10.199, 8.657], [7.641, 9.408, 8.832], [2.286, 4.825, 5.538], [2.331, 0.529, 2.006], [6.069, 6.702, 5.022], [6.377, 10.098, 1.91], [7.25, 6.378, 1.698]], "N": [[9.123, 7.467, 8.366], [10.202, 4.495, 4.709], [4.611, 5.351, 3.881], [6.39, 8.893, 3.95], [8.989, 1.343, 9.296], [4.348, 1.765, 1.329], [9.056, 2.552, 6.694], [1.044, 8.391, 7.032], [4.07, 8.736, 5.514], [3.441, 6.757, 7.278], [8.903, 10.218, 2.633], [4.991, 5.554, 9.36], [5.5, 0.747, 4.855], [9.999, 1.936, 1.347]], "O": [[9.092, 9.435, 6.655], [0.913, 2.596, 5.817], [1.225, 4.452, 10.563], [6.953, 2.994, 8.481], [3.513, 10.167, 0.088], [9.006, 4.959, 1.2], [9.557, 1.884, 4.07], [7.982, 5.516, 6.047], [5.318, 4.796, 6.73], [8.208, 6.263, 3.713], [2.648, 0.947, 6.875], [4.115, 9.242, 8.267], [3.14, 4.06, 7.862], [1.003, 5.689, 7.639], [7.135, 0.689, 7.4], [10.136, 10.015, 0.19], [7.466, 1.814, 2.423], [3.927, 9.783, 3.085], [3.651, 6.313, 1.376], [6.045, 7.812, 7.303], [2.773, 4.075, 2.43], [0.856, 9.213, 2.357], [1.899, 7.572, 9.422], [6.48, 8.254, 0.349], [9.39, 7.793, 1.291], [6.105, 0.395, 10.272], [1.052, 1.383, 9.918], [4.016, 1.734, 9.226], [9.972, 7.159, 5.516], [2.05, 6.316, 3.604], [9.209, 4.501, 9.204], [3.316, 2.705, 5.062], [6.083, 4.258, 1.354], [1.79, 0.509, 4.349]], "Si": [[9.026, 1.296, 2.586], [9.155, 5.818, 4.969], [2.192, 1.575, 5.472], [1.81, 7.094, 7.84], [4.55, 0.874, 10.489], [8.119, 1.933, 7.935], [9.919, 2.929, 5.341], [9.923, 8.052, 6.966], [9.957, 9.251, 1.704], [4.458, 8.229, 7.059], [3.351, 5.622, 2.809], [10.151, 1.044, 10.473], [4.253, 5.288, 7.876], [4.935, 9.765, 4.438]]}}, "structure_relaxed_by_dft": {"cubic_cell_side_angstrom": 10.605, "positions_angstrom": {"La": [[0.53, 3.456, 8.537], [7.328, 5.458, 8.173], [10.336, 6.458, 10.12], [0.213, 4.118, 2.139], [1.806, 8.629, 4.571], [4.952, 2.062, 7.068], [4.244, 7.673, 10.278], [5.219, 2.94, 3.264], [3.658, 3.974, 0.099], [7.682, 3.019, 0.194], [7.847, 0.076, 5.137], [2.057, 10.204, 8.68], [7.586, 9.352, 8.795], [2.276, 4.81, 5.524], [2.392, 0.48, 2.016], [6.084, 6.734, 5.03], [6.429, 10.021, 1.918], [7.204, 6.304, 1.72]], "N": [[9.09, 7.474, 8.367], [10.226, 4.522, 4.753], [4.645, 5.328, 3.853], [6.398, 8.941, 4.01], [9.081, 1.344, 9.16], [4.335, 1.777, 1.359], [8.875, 2.376, 6.436], [1.033, 8.42, 7.039], [4.069, 8.763, 5.544], [3.43, 6.759, 7.299], [8.933, 10.245, 2.59], [4.982, 5.532, 9.377], [5.485, 0.788, 4.927], [9.896, 1.966, 1.212]], "O": [[9.074, 9.437, 6.645], [0.881, 2.587, 5.864], [1.205, 4.455, 10.581], [7.003, 2.973, 8.419], [3.609, 10.158, 0.114], [8.954, 4.956, 1.136], [9.724, 2.014, 3.885], [7.96, 5.488, 6.054], [5.259, 4.765, 6.738], [8.24, 6.247, 3.72], [2.633, 0.949, 6.895], [4.149, 9.243, 8.299], [3.087, 4.067, 7.935], [0.972, 5.725, 7.666], [7.081, 0.644, 7.414], [10.242, 10.024, 0.171], [7.467, 1.819, 2.503], [3.946, 9.801, 3.134], [3.631, 6.273, 1.387], [6.022, 7.774, 7.329], [2.655, 4.114, 2.498], [0.874, 9.156, 2.347], [1.873, 7.6, 9.421], [6.466, 8.203, 0.32], [9.352, 7.824, 1.263], [6.181, 0.481, 10.336], [1.105, 1.404, 9.926], [4.065, 1.738, 9.247], [9.944, 7.165, 5.538], [2.129, 6.392, 3.696], [9.239, 4.503, 9.146], [3.288, 2.701, 5.076], [6.102, 4.234, 1.325], [1.743, 0.534, 4.368]], "Si": [[9.037, 1.318, 2.528], [9.149, 5.817, 5.003], [2.167, 1.583, 5.496], [1.8, 7.112, 7.843], [4.608, 0.902, 10.523], [8.117, 1.881, 7.85], [9.921, 2.927, 5.285], [9.908, 8.067, 6.976], [9.984, 9.248, 1.685], [4.445, 8.226, 7.079], [3.34, 5.623, 2.842], [10.177, 1.038, 10.394], [4.226, 5.268, 7.904], [4.955, 9.805, 4.494]]}}, "run_times": ["a learned potential's quench at 7 K/ps in LAMMPS, 4 melts to a run, 4 runs (401 atoms): 4,425 to 4,826 s each on 4 vCPUs (AMD EPYC).", "a learned potential's quench of 6 small cells in LAMMPS (80 atoms): 253 s on 4 vCPUs (AMD EPYC).", "r²SCAN relaxation, 6 runs (78 to 83 atoms): 36 to 195 s each on 16 vCPUs (AMD EPYC, Intel Xeon).", "r²SCAN single point, 6 runs (78 to 83 atoms): 7 to 13 s each on 16 vCPUs (AMD EPYC, Intel Xeon).", "HSE06 single point, 6 runs (78 to 83 atoms): 19 to 42 s each on 16 vCPUs (AMD EPYC, Intel Xeon)."]}